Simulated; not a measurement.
{"material": "R-3m Sr₃P₂O₈(01-12) on Fm-3m PbSe(110)", "family": "junctions of semiconductors and insulators", "design": {"substrate": "PbSe", "film": "Sr3P2O8", "fit": 1}, "method": "One abrupt interface between two stoichiometric slabs in vacuum, at 0 K, with the film strained to the substrate. Indices are on the axes of each space group's standard setting. Each crystal was relaxed beforehand in r²SCAN+rVV10 in VASP. The learned potential PET-MAD ranked its faces and endings, and with D3 chose the arrangement, and but for magnetic metals and some other magnets set the film's thinning and inner displacements and each slab's far face, which DFT holds as they are. r²SCAN+rVV10 in our DFT code (PAW, 480 eV, dipole correction) relaxed up to 6 Å on each side of the interface, and the same atoms of each slab alone, for up to three pairs of endings. The values are those of the pair with the highest work of separation less the cost of its two cuts, which is the potential's less what the bare slabs gain in DFT. Band edges are those of the unstrained bulk crystals in HSE06, plus any spin–orbit shift, lined up by the atoms' potentials in each slab's middle, and followed to the interface along any field there. The spin–orbit shifts of PbSe are HSE06's own, on that build. They're how far the whole zone's edges move, against the mean potential, when the coupling is turned on. The spin–orbit shifts of Sr₃P₂O₈ are from r²SCAN in VASP.", "check_against_measurements": {"summary": "The valence offsets were compared with published measurements on 103 pairs, whatever face was measured, and the conduction offsets on 40, many of them derived from measured gaps. They were 0.91 and 0.93 eV off (root mean square). Half of the valence offsets were within 0.38 eV, but 19 missed by over 1 eV, and the worst by 3.9 eV. Sorted afterwards, those with a face that is said to be made neutral by a partly filled plane, or with a warning of a field, did no better than predicting no change, and those with a gap of over 6 eV were about 1.2 eV off. The work and the dipole are unchecked. About a fifth of the library was added after this comparison: most of its magnets, ordered alloys and semimetals, every crystal of over 24 atoms, and those with Pr, Nd or a noble gas.", "properties": {"valence offset": {"bar": "missed, with a mean error in a change of 0.92 eV, against a bar of 0.35 and 1.76 for predicting no change", "least_change_taken_as_resolved": "0.95 eV"}, "conduction offset": {"bar": "missed, with a mean error in a change of 0.70 eV, against a bar of 0.35 and 1.42 for predicting no change", "least_change_taken_as_resolved": "0.95 eV"}}}, "known_limit": "Our DFT code often warns that a k-mesh, which is shifted off Γ, lacks the crystal's symmetry. For 107 bulk crystals with that warning, the HSE06 gaps were within 0.1 eV of VASP's. Its effect on the slabs is untested.", "warnings": ["Nothing tests how far the two crystals would react in time, or whether this interface could be grown. Other faces, endings or oxygen contents can give very different values."], "caution": "Some of these results are doubtful; see the notes after them.", "substrate": {"formula": "PbSe", "space_group": "Fm-3m", "lattice_lengths_A": [6.145, 6.145, 6.145], "face": "(110)", "cells_in_the_ending": 1, "outer_planes_before_relaxing": "PbSe, PbSe at 2.2 Å", "on_the_relaxed_bare_face": "each element's outermost atom lies at a depth of 0.0 Å for Se and 0.1 Å for Pb", "hse06_gap_eV": 0.15, "r2scan_rvv10_gap_without_spin_orbit_coupling_eV": 0.57, "spin_orbit_coupling_included": true, "bare_ionisation_energy_eV": 4.65, "bare_electron_affinity_eV": 4.5}, "film": {"formula": "Sr3P2O8", "space_group": "R-3m", "lattice_lengths_A": [5.363, 5.363, 19.742], "face": "(01-12)", "cells_in_the_ending": 1, "outer_planes_before_relaxing": "SrO, O at 0.4 Å, P at 1.1 Å, SrO₄ at 1.9 Å", "on_the_relaxed_bare_face": "each element's outermost atom lies at a depth of 0.0 Å for O, 0.5 Å for Sr and 1.1 Å for P", "note": "The lattice lengths are the unstrained crystal's, and the bare levels the strained film's.", "hse06_gap_eV": 7.53, "r2scan_rvv10_gap_without_spin_orbit_coupling_eV": 6.48, "spin_orbit_coupling_included": true, "bare_ionisation_energy_eV": 7.01, "bare_electron_affinity_eV": -0.52}, "fit": "2 cells of Sr₃P₂O₈(01-12) on 3 of PbSe(110), with [01-1-1] along [1-1-2], in 80.1 Å² and 196 atoms; the film is strained by +3.5% and −0.8% in the plane and −0.7% along its normal", "values": {"valence_offset_eV": -3.38, "conduction_offset_eV": 4.0, "work_of_separation_J_per_m2": 0.47, "shortest_distance_across_A": 2.7, "interface_dipole_eV": -1.02, "alignment": "straddling (type I), with the lower conduction edge in PbSe and the higher valence edge in PbSe"}, "standard_errors": {}, "definitions": {"valence_offset_eV": "The film's valence edge less the substrate's.", "conduction_offset_eV": "The film's conduction edge less the substrate's.", "work_of_separation_J_per_m2": "The energy to part the interface into two relaxed slabs, with the film still strained.", "shortest_distance_across_A": "The shortest distance between an atom of the substrate and one of the film.", "interface_dipole_eV": "How far joining raises the film's levels against the substrate's, from where a common vacuum level puts them."}, "search": ["the learned potential PET-MAD, with D3's dispersion, relaxed 32 placings, and has a work of separation of 0.53 J/m² for this one", "PbSe ends, before relaxing and in one cell of its face, in PbSe, PbSe at 2.2 Å", "Sr₃P₂O₈ ends, before relaxing and in one cell of its face, in SrO, O at 0.4 Å, P at 1.1 Å, SrO₄ at 1.9 Å"], "other_endings": [], "bonding": "shortest distance across 2.70 Å (O–Pb, the film's atom first); contacts within 1.17 times their covalent radii and 0.7 Å of both atoms' shortest: Sr–Se 2.5 per nm² at 3.00–3.09 Å, Sr–Pb 1.2 per nm² at 3.42 Å", "structure": {"cell_A": [[4.345, 6.145, 0.0], [-8.69, 6.145, 0.0], [0.0, 0.0, 57.6]], "symbols": "Pb Se Pb Se Pb Se Pb Se Pb Se Pb Se Pb Se Pb Se Pb Se Pb Se Pb Se Pb Se Pb Se Pb Se Pb Se Pb Se Pb Se Pb Se Pb Se Pb Se Pb Se Pb Se Pb Se Pb Se Pb Se Pb Se Pb Se Pb Se Pb Se Pb Se Pb Se Pb Se Pb Se O Sr O P O O Sr O O P O Sr O O Sr O P O O Sr O O P O Sr O O Sr O P O O Sr O O P O Sr O O Sr O P O O Sr O O P O Sr O O Sr O P O O Sr O O P O Sr O O Sr O P O O Sr O O P O Sr O O Sr O P O O Sr O O P O Sr O O Sr O P O O Sr O O P O Sr O O Sr O P O O Sr O O P O Sr O O Sr O P O O Sr O O P O Sr O", "substrate_atoms": 66, "positions_from_the_learned_potential_A": [[-4.34, 6.34, 6.61], [-4.35, 9.13, 6.57], [-2.18, 9.23, 8.52], [-2.17, 6.14, 8.54], [-4.34, 6.17, 10.92], [-4.34, 9.18, 10.92], [-2.17, 9.22, 13.01], [-2.17, 6.14, 13.01], [-4.35, 6.14, 15.18], [-4.35, 9.22, 15.18], [-2.17, 9.22, 17.35], [-2.17, 6.14, 17.35], [-4.35, 6.14, 19.52], [-4.35, 9.22, 19.52], [-2.17, 9.22, 21.7], [-2.17, 6.14, 21.7], [-4.29, 6.16, 23.93], [-4.3, 9.21, 23.8], [-2.1, 9.23, 26.26], [-2.17, 6.19, 26.24], [-4.11, 6.21, 28.41], [-4.42, 9.33, 28.1], [0.0, 0.2, 6.61], [-0.0, 2.99, 6.57], [2.17, 3.08, 8.52], [-6.52, 6.14, 8.54], [0.0, 0.03, 10.92], [0.0, 3.04, 10.92], [2.17, 3.07, 13.01], [-6.52, 6.14, 13.01], [0.0, 0.0, 15.18], [0.0, 3.07, 15.18], [2.17, 3.07, 17.35], [-6.52, 6.14, 17.35], [0.0, 0.0, 19.52], [0.0, 3.07, 19.52], [2.17, 3.07, 21.7], [-6.52, 6.14, 21.7], [-8.63, 6.13, 23.81], [0.03, 3.07, 23.72], [-6.49, 9.17, 26.04], [-6.54, 6.16, 26.1], [4.26, 6.15, 27.91], [-0.02, 2.93, 27.94], [0.0, 6.34, 6.61], [-0.0, 9.13, 6.57], [-2.18, 3.08, 8.52], [2.17, 6.14, 8.54], [0.0, 6.17, 10.92], [0.0, 9.18, 10.92], [-2.17, 3.07, 13.01], [2.17, 6.14, 13.01], [0.0, 6.14, 15.18], [-4.35, 3.07, 15.18], [-2.17, 3.07, 17.35], [2.17, 6.14, 17.35], [0.0, 6.14, 19.52], [-4.35, 3.07, 19.52], [-2.17, 3.07, 21.7], [2.17, 6.14, 21.7], [-0.03, 6.16, 23.8], [-0.04, 9.21, 23.77], [-2.21, 3.13, 26.03], [2.1, 6.13, 26.19], [0.15, 5.57, 28.45], [-4.17, 3.27, 28.07], [2.54, 6.5, 51.03], [-4.25, 10.56, 50.54], [-0.72, 2.62, 50.5], [-1.18, 1.28, 49.97], [0.4, 5.36, 49.12], [2.49, 3.82, 49.18], [-6.23, 7.35, 48.96], [-0.04, 0.48, 49.24], [-2.27, 1.61, 48.87], [1.35, 4.43, 48.34], [0.52, 3.29, 47.7], [-4.21, 10.31, 47.24], [2.02, 5.27, 47.21], [-6.99, 6.47, 46.74], [-0.77, 1.4, 46.7], [-5.54, 8.5, 46.29], [-6.34, 7.36, 45.64], [3.76, 5.4, 44.99], [1.48, 7.02, 44.99], [1.35, 4.41, 44.88], [-1.06, 3.42, 44.76], [1.21, 1.8, 44.76], [0.35, 7.6, 44.11], [-0.46, 6.47, 43.47], [-0.87, 1.27, 43.15], [-3.35, 11.57, 43.03], [0.72, 3.53, 42.55], [-6.11, 7.68, 42.43], [2.17, 5.56, 42.11], [1.36, 4.43, 41.47], [-1.57, 2.46, 40.82], [0.49, 1.01, 40.82], [-3.99, 10.69, 40.71], [2.29, 3.56, 40.59], [0.22, 5.01, 40.59], [-0.64, 1.59, 39.94], [2.89, 6.6, 39.3], [-6.21, 7.55, 38.98], [-0.0, 2.49, 38.85], [-4.62, 9.81, 38.38], [1.59, 4.75, 38.26], [-7.52, 5.7, 37.93], [-3.98, 10.71, 37.3], [1.78, 2.59, 36.65], [-0.5, 4.21, 36.65], [-0.63, 1.6, 36.53], [1.3, 6.77, 36.42], [3.57, 5.14, 36.42], [-1.63, 4.8, 35.77], [-2.41, 3.66, 35.11], [1.46, 4.63, 34.78], [-5.32, 8.84, 34.69], [3.19, 6.88, 34.21], [-3.71, 11.09, 34.2], [0.32, 2.71, 33.57], [-0.59, 1.58, 33.02], [0.98, 5.9, 32.57], [2.64, 4.14, 31.86], [-6.1, 7.79, 32.56], [0.27, 0.6, 32.18], [-1.77, 2.23, 32.28], [1.51, 5.08, 31.36], [0.28, 4.35, 30.78], [-3.72, 10.64, 30.83], [2.03, 6.02, 30.24], [-1.81, 9.57, 51.03], [0.1, 7.49, 50.54], [-5.06, 5.7, 50.5], [-5.53, 4.35, 49.97], [-3.95, 8.43, 49.12], [-1.85, 6.89, 49.18], [-1.88, 4.28, 48.96], [-4.38, 3.55, 49.24], [-6.62, 4.68, 48.87], [-3.0, 7.5, 48.34], [-3.83, 6.36, 47.7], [0.13, 7.24, 47.24], [-2.33, 8.34, 47.21], [-2.64, 3.4, 46.74], [-5.11, 4.47, 46.7], [-1.19, 5.43, 46.29], [-2.0, 4.29, 45.64], [-0.58, 8.47, 44.99], [-2.86, 10.09, 44.99], [-3.0, 7.48, 44.88], [-5.41, 6.5, 44.76], [-3.13, 4.87, 44.76], [-4.0, 10.67, 44.11], [-4.81, 9.54, 43.47], [-5.22, 4.34, 43.15], [0.99, 8.5, 43.03], [-3.63, 6.6, 42.55], [-1.77, 4.61, 42.43], [-2.18, 8.64, 42.11], [-2.99, 7.5, 41.47], [-5.92, 5.53, 40.82], [-3.85, 4.08, 40.82], [0.36, 7.61, 40.71], [-2.05, 6.63, 40.59], [-4.12, 8.08, 40.59], [-4.99, 4.66, 39.94], [-1.45, 9.67, 39.3], [-1.86, 4.48, 38.98], [-4.35, 5.56, 38.85], [-0.27, 6.74, 38.38], [-2.76, 7.82, 38.26], [-3.17, 2.62, 37.93], [0.37, 7.63, 37.3], [-2.56, 5.67, 36.65], [-4.85, 7.28, 36.65], [-4.98, 4.68, 36.53], [-3.04, 9.84, 36.42], [-0.77, 8.22, 36.42], [-5.95, 7.91, 35.77], [-6.74, 6.79, 35.06], [-2.82, 7.68, 34.76], [-0.98, 5.69, 34.68], [-1.31, 9.96, 34.2], [0.64, 7.96, 34.12], [-4.23, 5.88, 33.75], [-4.98, 4.7, 33.11], [-3.67, 8.54, 32.26], [-1.44, 7.4, 32.52], [-1.6, 4.79, 32.42], [-3.98, 3.82, 32.34], [-6.14, 5.26, 32.24], [-2.52, 7.81, 31.48], [-3.01, 6.5, 30.81], [0.6, 8.15, 30.77], [-1.92, 8.79, 30.49]], "relaxed_positions_A": [[-4.34, 6.34, 6.61], [-4.35, 9.13, 6.57], [-2.18, 9.23, 8.52], [-2.17, 6.14, 8.54], [-4.34, 6.17, 10.92], [-4.34, 9.18, 10.92], [-2.17, 9.22, 13.01], [-2.17, 6.14, 13.01], [-4.35, 6.14, 15.18], [-4.35, 9.22, 15.18], [-2.17, 9.22, 17.35], [-2.17, 6.14, 17.35], [-4.35, 6.14, 19.52], [-4.35, 9.22, 19.52], [-2.17, 9.22, 21.7], [-2.17, 6.14, 21.7], [-4.31, 6.11, 23.87], [-4.3, 9.22, 23.81], [-2.12, 9.19, 26.24], [-2.15, 6.15, 26.25], [-4.13, 6.18, 28.37], [-4.45, 9.26, 28.12], [0.0, 0.2, 6.61], [-0.0, 2.99, 6.57], [2.17, 3.08, 8.52], [-6.52, 6.14, 8.54], [0.0, 0.03, 10.92], [0.0, 3.04, 10.92], [2.17, 3.07, 13.01], [-6.52, 6.14, 13.01], [0.0, 0.0, 15.18], [0.0, 3.07, 15.18], [2.17, 3.07, 17.35], [-6.52, 6.14, 17.35], [0.0, 0.0, 19.52], [0.0, 3.07, 19.52], [2.17, 3.07, 21.7], [-6.52, 6.14, 21.7], [-8.63, 6.09, 23.79], [0.02, 3.09, 23.74], [-6.51, 9.12, 26.03], [-6.52, 6.12, 26.11], [4.24, 6.12, 27.87], [-0.01, 2.89, 27.99], [0.0, 6.34, 6.61], [-0.0, 9.13, 6.57], [-2.18, 3.08, 8.52], [2.17, 6.14, 8.54], [0.0, 6.17, 10.92], [0.0, 9.18, 10.92], [-2.17, 3.07, 13.01], [2.17, 6.14, 13.01], [0.0, 6.14, 15.18], [-4.35, 3.07, 15.18], [-2.17, 3.07, 17.35], [2.17, 6.14, 17.35], [0.0, 6.14, 19.52], [-4.35, 3.07, 19.52], [-2.17, 3.07, 21.7], [2.17, 6.14, 21.7], [-0.02, 6.13, 23.76], [-0.04, 9.22, 23.8], [-2.19, 3.08, 26.03], [2.06, 6.1, 26.16], [0.13, 5.57, 28.35], [-4.18, 3.26, 28.05], [2.53, 6.49, 51.01], [-4.25, 10.56, 50.52], [-0.72, 2.62, 50.48], [-1.18, 1.27, 49.95], [0.39, 5.35, 49.09], [2.49, 3.81, 49.15], [-6.23, 7.34, 48.94], [-0.04, 0.47, 49.22], [-2.28, 1.61, 48.85], [1.34, 4.42, 48.32], [0.51, 3.29, 47.67], [-4.22, 10.3, 47.22], [2.02, 5.27, 47.19], [-6.99, 6.46, 46.71], [-0.77, 1.4, 46.68], [-5.54, 8.49, 46.26], [-6.35, 7.36, 45.62], [3.76, 5.39, 44.97], [1.48, 7.01, 44.97], [1.35, 4.4, 44.86], [-1.07, 3.42, 44.74], [1.21, 1.8, 44.74], [0.35, 7.59, 44.09], [-0.47, 6.46, 43.45], [-0.88, 1.26, 43.13], [-3.36, 11.56, 43.0], [0.71, 3.52, 42.53], [-6.12, 7.68, 42.41], [2.16, 5.56, 42.08], [1.35, 4.42, 41.45], [-1.58, 2.45, 40.8], [0.49, 1.0, 40.8], [-3.99, 10.68, 40.68], [2.29, 3.55, 40.57], [0.22, 5.0, 40.57], [-0.64, 1.58, 39.92], [2.89, 6.6, 39.28], [-6.21, 7.54, 38.95], [-0.0, 2.48, 38.83], [-4.62, 9.8, 38.36], [1.58, 4.74, 38.24], [-7.52, 5.69, 37.91], [-3.98, 10.7, 37.27], [1.78, 2.59, 36.62], [-0.5, 4.21, 36.62], [-0.64, 1.6, 36.51], [1.3, 6.76, 36.39], [3.57, 5.14, 36.39], [-1.64, 4.79, 35.75], [-2.43, 3.64, 35.12], [1.46, 4.63, 34.72], [-5.33, 8.82, 34.66], [3.18, 6.87, 34.2], [-3.72, 11.08, 34.14], [0.31, 2.7, 33.59], [-0.6, 1.58, 33.02], [0.96, 5.92, 32.56], [2.68, 4.18, 31.94], [-6.1, 7.8, 32.51], [0.27, 0.62, 32.18], [-1.77, 2.23, 32.28], [1.53, 5.07, 31.37], [0.33, 4.28, 30.83], [-3.73, 10.64, 30.79], [2.06, 6.0, 30.25], [-1.81, 9.56, 51.01], [0.1, 7.48, 50.52], [-5.07, 5.69, 50.48], [-5.53, 4.34, 49.95], [-3.95, 8.43, 49.09], [-1.86, 6.88, 49.15], [-1.88, 4.27, 48.94], [-4.38, 3.54, 49.22], [-6.62, 4.68, 48.85], [-3.0, 7.49, 48.32], [-3.83, 6.36, 47.67], [0.13, 7.23, 47.22], [-2.33, 8.34, 47.19], [-2.64, 3.39, 46.71], [-5.11, 4.47, 46.68], [-1.2, 5.42, 46.26], [-2.0, 4.29, 45.62], [-0.59, 8.46, 44.97], [-2.87, 10.08, 44.97], [-3.0, 7.47, 44.86], [-5.41, 6.49, 44.74], [-3.14, 4.87, 44.74], [-4.0, 10.67, 44.09], [-4.81, 9.53, 43.45], [-5.22, 4.34, 43.13], [0.99, 8.49, 43.0], [-3.63, 6.6, 42.53], [-1.77, 4.6, 42.41], [-2.18, 8.63, 42.08], [-2.99, 7.49, 41.45], [-5.92, 5.53, 40.8], [-3.86, 4.07, 40.8], [0.36, 7.61, 40.68], [-2.06, 6.63, 40.57], [-4.13, 8.08, 40.57], [-4.99, 4.66, 39.92], [-1.46, 9.67, 39.28], [-1.87, 4.47, 38.95], [-4.35, 5.55, 38.83], [-0.28, 6.73, 38.36], [-2.76, 7.81, 38.24], [-3.17, 2.62, 37.91], [0.36, 7.63, 37.27], [-2.57, 5.66, 36.62], [-4.85, 7.28, 36.62], [-4.98, 4.67, 36.51], [-3.05, 9.83, 36.39], [-0.77, 8.21, 36.39], [-5.96, 7.9, 35.74], [-6.75, 6.77, 35.06], [-2.83, 7.67, 34.71], [-1.0, 5.68, 34.65], [-1.31, 9.96, 34.19], [0.64, 7.97, 34.07], [-4.23, 5.87, 33.74], [-4.98, 4.7, 33.08], [-3.67, 8.55, 32.25], [-1.44, 7.4, 32.51], [-1.6, 4.8, 32.36], [-3.99, 3.82, 32.32], [-6.14, 5.25, 32.22], [-2.52, 7.81, 31.46], [-3.01, 6.51, 30.8], [0.6, 8.12, 30.73], [-1.93, 8.8, 30.47]], "largest_force_eV_per_A": 0.059}, "notes_on_the_results": {"warnings": ["Spin–orbit coupling may close or invert PbSe's gap, so its edges may be out by a few tenths of an eV.", "The comparison with measurements had no search of the whole zone, and took every spin–orbit shift from r²SCAN, so it doesn't test how the edges of PbSe are found here."]}, "run_times": ["structure search with the learned potential PET-MAD and D3 (196 atoms): 634 s on 16 vCPUs (AMD EPYC).", "r²SCAN+rVV10 potentials and edges of a bulk crystal in our DFT code, 2 runs (2 to 13 atoms): 4 to 6 s each on 16 vCPUs (AMD EPYC).", "HSE06 band edges of a bulk crystal in our DFT code, 2 runs (2 to 13 atoms): 6 to 11 s each on 16 vCPUs (AMD EPYC).", "r²SCAN+rVV10 relaxation of a slab in our DFT code, 3 runs (66 to 196 atoms): 236 to 1,049 s each on 16 vCPUs (Intel Xeon).", "r²SCAN+rVV10 single point of a slab in our DFT code, 3 runs (66 to 196 atoms): 72 to 354 s each on 16 vCPUs (Intel Xeon).", "HSE06 band edges of PbSe, at listed points and over the zone, in our DFT code (2 atoms): 9 s on 16 vCPUs (Intel Xeon).", "HSE06 band edges of PbSe over the zone, without and with spin–orbit coupling, each started from r²SCAN, in our DFT code (2 atoms): 41 s on 16 vCPUs (Intel Xeon).", "HSE06 band edges of Sr₃P₂O₈, at listed points and over the zone, in our DFT code (13 atoms): 11 s on 16 vCPUs (AMD EPYC)."]}